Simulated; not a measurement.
{"property": "binding of a point defect to a dislocation", "host": "Rh", "host_structure": "fcc", "dislocation": "1/2⟨110⟩ edge dislocation", "burgers_vector": "1/2⟨110⟩, 2.67 Å long", "line": "⟨112⟩", "glide_plane": "{111}", "defect": "interstitial O", "series": ["Interstitials at the 1/2⟨110⟩ edge dislocation in Rh, by defect", "Interstitial O at the dislocations of Rh, by dislocation", "Interstitial O at the 1/2⟨110⟩ edge dislocation in fcc elements, by host"], "definition": "The defect's energy in the perfect crystal less that at its best place found at the core, each over the same cell without it, so that a positive value means attraction. The defect is defined by the atoms added and removed, and may take any shape.", "cell": "A periodic cell of 744 atoms, 9.3 Å long along the line, has two straight dislocations of opposite sign. Each lies 24 Å from the nearest other, and the cell was strained to cancel its mean normal stresses across the line, which leaves shear stresses of up to 1.4 GPa. Like dislocations repeat every 42 Å on a glide plane, which makes a split or spread core narrower than a lone one. One dislocation takes the defect.", "method": "Plane-wave PAW DFT in our DFT code, at 0 K, with no vibrations or spin–orbit coupling. Every run has a cutoff of 330 eV (the middle of its fade, and below the program's default for many elements), with our DFT code's larger frozen core for Rh, and Gaussian smearing of 0.25 eV. PBEsol relaxed the structures, at its own lattice. The values in r²SCAN and RPBE are single points on those, scaled to each one's own volume. Each supercell's energy follows our DFT code's search for lower electronic states, magnetic ones included. The reference is a perfect supercell of 288 atoms with the same length along the line. Forces are under 0.02 eV/Å, with the atoms over 11 Å across the line from the defect held, on a 1×1×2 k-mesh that is shifted by a quarter step. Half-shifted meshes of 2×2×7 and 3×3×7 in the two cells, run from the same moments with no new search, change PBEsol's binding by +0.05 eV, which is added to each method's value. They also decide between places within 0.08 eV.", "search": "At the core the learned potential PET-MAD made 72 relaxations, from unlike hollows and other places and from random leaps. DFT relaxed 3 structures: the lowest of those. The perfect crystal was searched likewise, with 2 in DFT.", "known_errors": "This kind of calculation narrowly missed its check against measurements. r²SCAN gave 9 of 13 bindings within a factor of 1.5 (median error 18%), while H in Al, N in Fe, O in Ta and Ag in Al were 36 to 70% too weak. Differences between like cases had 13 of 16 signs right, but a median error of 53%, where 50% was allowed. That covers only the hosts Al, Fe, Ni, Cu, Ag, Ta and W. In a test with embedded-atom potentials, this cell bound a vacancy 16% more strongly in Al and 26% more strongly in Cu than a cell over twice as wide. In 5 DFT repeats, a line at least half as long again changed the binding by 0.015 eV (3%) on average. In 11 random cases, a search twice as wide and from another seed changed none by over 0.03 eV (3%). On nine bindings in Al, Cu, Mo and W, eight of them in smaller cells, r²SCAN in VASP differed by 0.012 eV (2%) on average, and by at most 0.035 eV (9%). On 27 in Al, Nb and Ta it differed by 0.029 eV (4%) on average, and most for Fe, whose moments differed too: by 0.12 eV (14%) in Ta, and by 0.23 eV in Nb, where our DFT code found no binding. In 58 tests of r²SCAN, PBEsol and RPBE on small cells, these settings gave forces within 0.5% of those at 600 eV with the default cores.", "binding_energy_eV": {"PBEsol": 1.43, "r²SCAN": 1.37, "RPBE": 1.24}, "agreement": "All find attraction. They span 0.19 eV, or 14% of their mean size.", "by_place": {"about": "PBEsol's binding at each unlike place that it relaxed, on the relaxations' mesh, plus the finer meshes' change of the best place's binding. So the other rows can be 0.1 eV off.", "columns": ["x from the core's middle (Å)", "y", "the clean site's volume (% over the crystal's)", "nearest atoms", "binding (eV)"], "rows": [[-2.9, 1.6, 4.8, "4 Rh at 1.95–1.98 Å", 1.43], [-4.2, 0.9, 2.4, "4 Rh at 1.94–1.99 Å", 1.23], [-5.0, 2.1, 5.1, "5 Rh at 1.94–2.39 Å", 0.91]]}, "structures_in_PBEsol": {"about": "Of the main states. Atoms are given in Å from the guest, with z along the line, and at the core y normal to {111}. The crystal's nearest neighbours are 2.67 Å apart. An interstitial's clean site is the six nearest atoms of the clean cell. A Löwdin charge depends on its basis, and suits only a comparison of the two places.", "clean_core": {"atoms_unlike_the_crystal's_by_common_neighbour_analysis_in_4.63_ang_of_line": {"hcp": 10, "other": 8}}, "at_the_core": {"ang_from_the_core's_middle": 3.3, "side": "away from the extra half-plane (stretched)", "clean_site's_Voronoi_volume_percent_over_the_crystal's": 4.8, "nearest_atoms": "4 Rh at 1.95–1.98 Å", "host_atoms_that_moved_over_0.3_bonds": 0, "Lowdin_charge_e": -0.57, "moment_added_to_the_cell_muB": 0.0, "atoms": ["O 0.00 0.00 0.00", "Rh 0.25 1.93 -0.03", "Rh -1.68 -0.40 -0.95", "Rh 0.37 -0.41 1.90", "Rh 1.86 -0.34 -0.59", "Rh 0.58 -2.64 0.50", "Rh 0.23 -0.34 -2.94", "Rh -1.21 1.80 2.26", "Rh -2.83 -0.26 1.47", "Rh -0.68 -2.60 -1.79", "Rh -1.22 1.82 -2.40", "Rh -2.64 1.91 -0.08", "Rh -1.96 -2.54 0.56", "Rh 1.71 1.78 -2.34", "Rh 1.76 1.79 2.34", "Rh 3.19 -0.34 1.77", "Rh 1.83 -2.57 -1.88", "Rh 3.22 1.81 0.03", "Rh -0.71 -2.60 2.84"]}, "in_the_perfect_crystal": {"nearest_atoms": "4 Rh at 1.90 Å", "host_atoms_that_moved_over_0.3_bonds": 0, "Lowdin_charge_e": -0.52, "moment_added_to_the_cell_muB": 0.0, "atoms": ["O 0.00 0.00 0.00", "Rh 0.00 -1.90 0.00", "Rh -1.55 0.64 0.89", "Rh 0.00 0.64 -1.79", "Rh 1.56 0.64 0.89", "Rh 0.00 0.55 3.08", "Rh -1.34 -1.64 -2.32", "Rh -1.34 -1.65 2.33", "Rh 1.35 -1.64 -2.32", "Rh -2.69 -1.64 0.00", "Rh 1.35 -1.65 2.33", "Rh 0.00 2.75 1.54", "Rh -2.69 0.55 -1.55", "Rh 2.69 -1.65 0.00", "Rh -1.34 2.75 -0.78", "Rh 2.70 0.55 -1.55", "Rh 1.35 2.75 -0.78"]}}, "run_times": ["PBEsol relaxation of the host alone in the dipole's cell, with a search for lower electronic states, in our DFT code (744 atoms): 226 s on one H200.", "a search of a defect's sites and shapes, with the learned potential PET-MAD, 2 runs (288 to 744 atoms): 214 to 493 s each on 16 vCPUs (AMD EPYC, Intel Xeon).", "PBEsol relaxation of the defect in the dipole's cell, with a search for lower electronic states, in our DFT code, 2 runs (745 atoms): 205 to 224 s each on one H200.", "PBEsol relaxation of the defect in the dipole's cell, with a search for lower electronic states, in our DFT code (745 atoms): 230 s on one H100.", "PBEsol single point of the host alone in the dipole's cell, on a finer mesh, in our DFT code (744 atoms): 194 s on one H200.", "PBEsol single point of the defect in the dipole's cell, on a finer mesh, in our DFT code, which lacked memory, which ended unfinished: 3 s on 32 vCPUs (Intel Xeon).", "PBEsol single point of the host alone in the dipole's cell, on a finer mesh, in our DFT code (744 atoms): 136 s on one H100.", "PBEsol single point of the defect in the dipole's cell, on a finer mesh, in our DFT code (745 atoms): 101 s on one H200.", "r²SCAN single point of the defect in the dipole's cell, with a search for lower electronic states, in our DFT code (745 atoms): 399 s on one H100.", "r²SCAN single point of the host alone in the dipole's cell, with a search for lower electronic states, in our DFT code (744 atoms): 344 s on one H200.", "RPBE single point of the defect in the dipole's cell, with a search for lower electronic states, in our DFT code (745 atoms): 214 s on one H100.", "RPBE single point of the host alone in the dipole's cell, with a search for lower electronic states, in our DFT code (744 atoms): 210 s on one H200.", "PBEsol relaxation of the host alone in the perfect supercell, with a search for lower electronic states, in our DFT code (288 atoms): 783 s on 16 vCPUs (AMD EPYC).", "PBEsol relaxation of the defect in the perfect supercell, with a search for lower electronic states, in our DFT code, 2 runs (289 atoms): 1,212 to 1,381 s each on 16 vCPUs (AMD EPYC).", "PBEsol single point of the host alone in the perfect supercell, on a finer mesh, in our DFT code (288 atoms): 35 s on one H200.", "PBEsol single point of the defect in the perfect supercell, on a finer mesh, in our DFT code (289 atoms): 35 s on one H100.", "r²SCAN single point of the defect in the perfect supercell, with a search for lower electronic states, in our DFT code (289 atoms): 1,791 s on 16 vCPUs (AMD EPYC).", "r²SCAN single point of the host alone in the perfect supercell, with a search for lower electronic states, in our DFT code (288 atoms): 1,391 s on 16 vCPUs (AMD EPYC).", "RPBE single point of the defect in the perfect supercell, with a search for lower electronic states, in our DFT code (289 atoms): 1,215 s on 16 vCPUs (AMD EPYC).", "RPBE single point of the host alone in the perfect supercell, with a search for lower electronic states, in our DFT code (288 atoms): 789 s on 16 vCPUs (AMD EPYC)."]}